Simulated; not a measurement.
{"series": "Paramagnetic pairs with O on a site of C in diamond, at the charge -2", "what_changes": "its partner (a small v is a vacancy)", "about": "These values are gathered from the members' own records, and the series may have further members that aren't given here. A pair of members is compared in the methods that have both. The methods disagree on it if two put it in opposite orders, each by more than any stated margin, and it's otherwise too close to tell if one is within that margin. Signs are counted likewise. A percentage is null where the mean size is within the margin. Agreement between methods doesn't show that they're right.", "quantities": [{"quantity": "the principal hyperfine coupling of ¹³C, for the shell and along the axis where it's largest in HSE06, in MHz", "methods_and_checks": ["These are calculated by DFT in VASP, in HSE06, a dielectric-dependent PBE0, r²SCAN and PBEsol, all at HSE06's static structure, with no spin–orbit coupling. Even in the hybrids, a small isotropic part can be off by tens of per cent or more for that reason, as each record's tests on radicals show. Each cell has one k-point. For the same spin density a coupling goes as 1/S. Against measured couplings, HSE06's median error in size was 7% for nuclei other than transition-metal guests' own, which passed our check, and 39% for those, which missed it: d³ and d⁵ ions were too small, and the d⁷ and d⁸ ions of Co, Ni and Cu too large."], "members": [{"member": "Al_C, S = 1/2", "HSE06": 316.0, "DD-PBE0": 300.0, "r²SCAN": 362.0, "PBEsol": 243.0}, {"member": "B_C, S = 1/2", "HSE06": 324.0, "DD-PBE0": 299.0, "r²SCAN": 364.0, "PBEsol": 220.0}, {"member": "v_C, S = 1", "HSE06": 199.0, "DD-PBE0": 190.0, "r²SCAN": 212.0, "PBEsol": 152.0}], "agreement": {"margin": 1.0, "all methods": {"on_each_member's_sign": {"agree": 3, "disagree": 0}, "on_each_pair's_order": {"agree": 2, "disagree": 1}}, "DD-PBE0 against HSE06": {"on_each_member's_sign": {"agree": 3, "disagree": 0}, "on_each_pair's_order": {"agree": 2, "disagree": 0, "too_close_to_tell": 1}, "mean_difference": -16.7, "mean_absolute_difference_as_percent_of_the_mean_size": 6.0, "mean_absolute_difference_in_changes_between_members_as_percent_of_their_mean_size": 12.8}, "r²SCAN against HSE06": {"on_each_member's_sign": {"agree": 3, "disagree": 0}, "on_each_pair's_order": {"agree": 3, "disagree": 0}, "mean_difference": 33.0, "mean_absolute_difference_as_percent_of_the_mean_size": 11.8, "mean_absolute_difference_in_changes_between_members_as_percent_of_their_mean_size": 26.4}, "PBEsol against HSE06": {"on_each_member's_sign": {"agree": 3, "disagree": 0}, "on_each_pair's_order": {"agree": 2, "disagree": 1}, "mean_difference": -74.7, "mean_absolute_difference_as_percent_of_the_mean_size": 26.7, "mean_absolute_difference_in_changes_between_members_as_percent_of_their_mean_size": 45.6}}}]}